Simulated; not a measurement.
{"what": "One F atom of 25 eV hits bare TiN(100), along the normal, as an ion from a plasma would", "aimed_at": "point 1 of an evenly scattered sequence", "series": "Other records change one of the energy, the projectile, the angle, the aim and the surface.", "method": "Born–Oppenheimer dynamics on r²SCAN forces from plane-wave PAW DFT in VASP, at a cutoff of 400 eV, with the PAW files Ti_sv_GW, N_GW_new and F_GW_new, the Γ point, Gaussian smearing of 0.2 eV and no dipole correction. Our script moved the atoms by velocity Verlet, with a varying time step. The slab was relaxed in r²SCAN, to forces of 0.03 eV/Å, and starts at rest, with no thermal or zero-point motion. The F arrives as a neutral atom with 25 eV far from the surface, and stands for an ion that has been neutralised on its way in. It starts 1.0 Å beyond a bond's length, without spin, which the metal would soon quench, and at the speed that gives the total energy of the spin-polarised atom far away. The atoms at the slab's back are on weak springs, with friction and a mass of at least 16 daltons, so that they take up the shock as a deep solid would. Atoms over 5.3 Å to the side of the first contact have a weaker friction, which takes up what would have spread sideways, unless the projectile has touched them or they're off their sites. Spin-polarised states are tried as atoms come loose, but only for H and for those with two or more unpaired electrons when free, and not always for fast ones, which can be taken out from 1 Å beyond a bond's length. If a trial's state is lower, and the atom or group that gains the moment is loose, that gets the difference back as motion, having been pulled back by too high a state. Otherwise the difference is lost. Whatever comes clear of the slab is taken out of the cell, and its energy is corrected for the rest of its way by calculating it and the slab apart. The run ends 60 fs after the last atom had 1 eV or was on its way out, or at a limit of time or steps. It goes on for up to 510 fs after the hardest collision while a halogen, or a projectile heavier than He, is driven in and most of the energy is potential, since it may then rebound. If a bond has changed, an atom other than H is over 2 Å from its place, or the slab has gained or lost an atom, it's then relaxed with its back held, which is a sudden quench.", "surface": "The slab was cut from the bulk crystal, with 4 atomic layers. The lowest 2 are held at the bulk's places. For this impact it was repeated sideways, to 2.5 times the area and thickened by 2.1 Å of its crystal. The cell is Ti₁₀₀N₁₀₀, over 178 Å², and 8.5 Å thick. Here only 40 atoms count as its back, and the rest are free.", "known_errors": "This is one trajectory, and no yield or mean. The first collision changes smoothly with the aim and the energy, but what leaves and what damage stays can change wholly with a shift of a few tenths of an Å, as a real surface's vibrations would bring. The surface is undamaged, where one under a plasma is soon disordered. The electrons stay in their ground state, so an ion's neutralisation energy and any heating of the electrons are left out. Along the part of its path that lies no more than 1 Å outside the slab, Lindhard and Scharff's formula puts the projectile's loss to them at 1.2 eV (5% of its energy), which is only a rough guide for so slow an atom. The usual cells' sizes and frictions were tested with the learned potential NEP89 and a ZBL repulsion, on 780 impacts of Ar at 25 to 75 eV on 13 surfaces, against cells of about 800 to 1,500 atoms, which for the amorphous ones were wider but no deeper. The projectile's fate was the same in 97%, and the energy that it kept differed by a mean 0.4% of the impact's. Where either cell lost an atom off its top, both lost as many in about 70%. The counts of broken bonds differed by 28% of their mean. This sort of impact hasn't been checked against measurements.", "depths": "Depths count down from the host's top, which is the highest atom of its own elements in the slab at rest, outside any loose molecule, and are negative above that. Bonds are judged by distance.", "first_atoms_near_the_line_of_flight_in_r²SCAN": [{"atom": "N", "depth_Å": 0.0, "off_the_line_by_Å": 1.08, "bonded_to": "5 Ti", "its_shortest_bond_Å": 2.12, "Bader_charge_e": -1.77}, {"atom": "Ti", "depth_Å": 0.18, "off_the_line_by_Å": 1.12, "bonded_to": "5 N", "its_shortest_bond_Å": 1.99, "Bader_charge_e": 1.83}, {"atom": "Ti", "depth_Å": 2.18, "off_the_line_by_Å": 1.08, "bonded_to": "6 N", "its_shortest_bond_Å": 2.11, "Bader_charge_e": 1.76}, {"atom": "N", "depth_Å": 2.16, "off_the_line_by_Å": 1.12, "bonded_to": "6 Ti", "its_shortest_bond_Å": 1.99, "Bader_charge_e": -1.83}], "outcome_in_r²SCAN": "The F stays, and once relaxed lies 2.0 Å above the host's top, bonded to 1 Ti (1.82 Å). Nothing leaves within 408 fs. Once relaxed, the slab's remaining atoms are within 0.4 Å of their places, and no bond between them is broken or new.", "the_trajectory_in_r²SCAN": {"fs": 408, "steps": 238, "the_projectile's_greatest_depth_Å": 0.16, "its_closest_approaches_Å": {"N": 1.48, "Ti": 1.3}, "greatest_kinetic_energy_of_one_of_the_slab's_atoms_eV": {"Ti": {"in_the_trajectory": 7.29, "from_a_head-on_collision_of_two_free_atoms": 20.34}, "N": {"in_the_trajectory": 6.58, "from_a_head-on_collision_of_two_free_atoms": 24.43}}, "where_the_energy_is_at_the_end_eV": {"the_motion_of_all_that_left": 0.0, "the_motion_of_all_that_stayed": 8.61, "potential_energy": 4.35, "taken_up_by_friction": 11.55, "lost_by_the_total's_error": 0.49}, "some_steps": {"columns": ["fs", "the projectile's depth, Å", "its kinetic energy, eV", "its nearest atom, Å", "the slab's kinetic energy, eV", "the potential energy, eV"], "rows": [[0.5, -2.71, 27.99, "N 2.92", 0.0, -2.98], [4.3, -2.08, 28.56, "N 2.35", 0.03, -3.58], [8.0, -1.45, 27.71, "N 1.85", 0.21, -2.93], [11.9, -0.83, 19.62, "Ti 1.46", 1.13, 4.23], [14.8, -0.49, 9.42, "Ti 1.30", 4.57, 11.07], [18.8, -0.22, 7.03, "Ti 1.54", 12.88, 4.95], [29.6, 0.07, 0.51, "Ti 1.50", 14.85, 9.55], [47.2, 0.15, 1.61, "Ti 2.30", 8.14, 15.08], [118.1, -2.09, 2.76, "Ti 2.71", 10.24, 10.12], [197.5, -3.44, 2.24, "Ti 2.55", 8.24, 9.86], [291.1, -2.11, 1.15, "N 2.35", 10.81, 5.02], [399.5, -2.02, 0.29, "Ti 1.81", 7.6, 5.38]]}}, "the_hardest_collision": {"about": "The step with the greatest force on the projectile, before anything had left. Its potential energy counts from the slab at rest and the projectile far away, and is a single point in each method on r²SCAN's structures. ", "fs": 14.8, "depth_Å": -0.49, "nearest_atom": "Ti", "distance_Å": 1.3, "r²SCAN_force_eV_per_Å": 45.1, "the_projectile's_kinetic_energy_eV": 9.42, "potential_energy_eV": {"r²SCAN": 11.07, "r²SCAN+rVV10": 10.95, "PBEsol": 10.14, "RPBE": 11.72}, "the_methods'_spread": "1.58 eV, which is 6% of the impact's energy"}, "afterwards": {"about": "The slab was relaxed in r²SCAN to forces of 0.06 eV/Å, which can leave a few tenths of an eV of strain. The lasting energy is that of this slab over the untouched slab's and the free projectile's. The other methods' are single points on r²SCAN's structures. One k-point couples the damage to its periodic images, so each method's value includes -0.01 eV, by which a shifted 2×2 mesh changes r²SCAN's on the same structures.", "lasting_energy_eV (negative is downhill)": {"r²SCAN": -5.39, "r²SCAN+rVV10": -5.44, "PBEsol": -5.48, "RPBE": -5.03}, "methods_on_its_sign": "they agree", "the_projectile's_place": "-7.37 -0.31 1.98"}, "starting_structure": {"about": "36 atoms at and beneath the first contact, relaxed in r²SCAN. All places are in Cartesian Å, with x and y from the aim, and z from the host's top. The line of flight crosses x = y = 0 at z = 1.98.", "cell": [[12.673, 4.224, 0.0], [-4.224, 12.673, 0.0], [0.0, 0.0, 22.5]], "atoms": ["N -1.04 -0.31 0.00", "N 1.08 1.80 0.00", "N 1.08 -2.43 0.00", "N 3.19 -0.31 0.00", "N -3.15 1.80 0.00", "N -3.15 -2.43 0.00", "N -1.04 3.91 0.00", "N -1.04 -4.54 0.00", "Ti 1.08 -0.31 -0.18", "Ti -1.04 1.80 -0.18", "Ti -1.04 -2.43 -0.18", "Ti -3.15 -0.31 -0.18", "Ti 3.19 1.80 -0.18", "Ti 3.19 -2.43 -0.18", "Ti 1.08 3.91 -0.18", "Ti 1.08 -4.54 -0.18", "N 1.08 -0.31 -2.16", "N -1.04 1.80 -2.16", "N -1.04 -2.43 -2.16", "N -3.15 -0.31 -2.16", "N 3.19 1.80 -2.16", "N 3.19 -2.43 -2.16", "N 1.08 3.91 -2.16", "Ti -1.04 -0.31 -2.18", "Ti 1.08 1.80 -2.18", "Ti 1.08 -2.43 -2.18", "Ti 3.19 -0.31 -2.18", "Ti -3.15 1.80 -2.18", "Ti -3.15 -2.43 -2.18", "Ti -1.04 3.91 -2.18", "Ti 1.08 -0.31 -4.26", "Ti -1.04 1.80 -4.26", "Ti -1.04 -2.43 -4.26", "N -1.04 -0.31 -4.28", "N 1.08 1.80 -4.28", "N 1.08 -2.43 -4.28"]}, "run_times": ["r²SCAN relaxation in VASP, 2 runs (200 atoms): 3,911 to 8,617 s each on 32 vCPUs (AMD EPYC).", "single points of a free atom or molecule in VASP, in several spin states (r²SCAN) (1 atoms): 80 s on 16 vCPUs (AMD EPYC).", "a leg of a r²SCAN trajectory in VASP, 7 runs (201 atoms): 9,520 to 12,437 s each on 32 vCPUs (AMD EPYC, Intel Xeon).", "r²SCAN relaxation in VASP, after an impact (201 atoms): 6,451 s on 32 vCPUs (Intel Xeon).", "single points in VASP (r²SCAN, r²SCAN+rVV10, PBEsol, RPBE), 3 runs (200 to 201 atoms): 2,099 to 4,738 s each on 32 vCPUs (AMD EPYC, Intel Xeon).", "single points of a free atom or molecule in VASP, in several spin states (r²SCAN, r²SCAN+rVV10, PBEsol, RPBE) (1 atoms): 267 s on 16 vCPUs (AMD EPYC).", "single point in VASP (r²SCAN), 2 runs (200 to 201 atoms): 3,494 to 5,166 s each on 32 vCPUs (AMD EPYC).", "r²SCAN single point in VASP, with Bader's charges by critic2 (200 atoms): 1,158 s on 32 vCPUs (AMD EPYC)."]}